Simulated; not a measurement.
{"material": "P6₃mc CdS(10-10) on Fm-3m NaF(100)", "family": "junctions of semiconductors and insulators", "design": {"substrate": "NaF", "film": "CdS", "fit": 1}, "method": "One abrupt interface between two stoichiometric slabs in vacuum, at 0 K, with the film strained to the substrate. Indices are on the axes of each space group's standard setting. Each crystal was relaxed beforehand in r²SCAN+rVV10 in VASP. The learned potential PET-MAD ranked its faces and endings, and with D3 chose the arrangement, and but for magnetic metals and some other magnets set the film's thinning and inner displacements and each slab's far face, which DFT holds as they are. r²SCAN+rVV10 in our DFT code (PAW, 480 eV, dipole correction) relaxed up to 6 Å on each side of the interface, and the same atoms of each slab alone, for up to three pairs of endings. The values are those of the pair with the highest work of separation less the cost of its two cuts, which is the potential's less what the bare slabs gain in DFT. Band edges are those of the unstrained bulk crystals in HSE06, plus any spin–orbit shift from r²SCAN in VASP, lined up by the atoms' potentials in each slab's middle, and followed to the interface along any field there.", "check_against_measurements": {"summary": "The valence offsets were compared with published measurements on 103 pairs, whatever face was measured, and the conduction offsets on 40, many of them derived from measured gaps. They were 0.91 and 0.93 eV off (root mean square). Half of the valence offsets were within 0.38 eV, but 19 missed by over 1 eV, and the worst by 3.9 eV. Sorted afterwards, those with a face that is said to be made neutral by a partly filled plane, or with a warning of a field, did no better than predicting no change, and those with a gap of over 6 eV were about 1.2 eV off. The work and the dipole are unchecked. About a fifth of the library was added after this comparison: most of its magnets, ordered alloys and semimetals, every crystal of over 24 atoms, and those with Pr, Nd or a noble gas.", "properties": {"valence offset": {"bar": "missed, with a mean error in a change of 0.92 eV, against a bar of 0.35 and 1.76 for predicting no change", "least_change_taken_as_resolved": "0.95 eV"}, "conduction offset": {"bar": "missed, with a mean error in a change of 0.70 eV, against a bar of 0.35 and 1.42 for predicting no change", "least_change_taken_as_resolved": "0.95 eV"}}}, "known_limit": "Our DFT code often warns that a k-mesh, which is shifted off Γ, lacks the crystal's symmetry. For 107 bulk crystals with that warning, the HSE06 gaps were within 0.1 eV of VASP's. Its effect on the slabs is untested.", "warnings": ["Nothing tests how far the two crystals would react in time, or whether this interface could be grown. Other faces, endings or oxygen contents can give very different values."], "substrate": {"formula": "NaF", "space_group": "Fm-3m", "lattice_lengths_A": [4.546, 4.546, 4.546], "face": "(100)", "cells_in_the_ending": 1, "outer_planes_before_relaxing": "NaF, NaF at 2.3 Å", "on_the_relaxed_bare_face": "each element's outermost atom lies at a depth of 0.0 Å for F and 0.0 Å for Na", "hse06_gap_eV": 8.84, "r2scan_rvv10_gap_without_spin_orbit_coupling_eV": 7.39, "spin_orbit_coupling_included": false, "bare_ionisation_energy_eV": 8.34, "bare_electron_affinity_eV": -0.49}, "film": {"formula": "CdS", "space_group": "P6_3mc", "lattice_lengths_A": [4.149, 4.149, 6.761], "face": "(10-10)", "cells_in_the_ending": 1, "outer_planes_before_relaxing": "CdS, CdS at 1.2 Å", "on_the_relaxed_bare_face": "each element's outermost atom lies at a depth of 0.0 Å for S and 0.7 Å for Cd", "note": "The lattice lengths are the unstrained crystal's, and the bare levels the strained film's.", "hse06_gap_eV": 2.19, "r2scan_rvv10_gap_without_spin_orbit_coupling_eV": 1.59, "spin_orbit_coupling_included": true, "bare_ionisation_energy_eV": 6.7, "bare_electron_affinity_eV": 4.51}, "fit": "3 cells of CdS(10-10) on 8 of NaF(100), with [0001] along [011], in 82.7 Å² and 200 atoms; the film is strained by +3.3% and −4.9% in the plane and +0.6% along its normal", "values": {"valence_offset_eV": 3.46, "conduction_offset_eV": -3.19, "work_of_separation_J_per_m2": 0.32, "shortest_distance_across_A": 2.4, "interface_dipole_eV": 1.82, "alignment": "straddling (type I), with the lower conduction edge in CdS and the higher valence edge in CdS"}, "standard_errors": {}, "definitions": {"valence_offset_eV": "The film's valence edge less the substrate's.", "conduction_offset_eV": "The film's conduction edge less the substrate's.", "work_of_separation_J_per_m2": "The energy to part the interface into two relaxed slabs, with the film still strained.", "shortest_distance_across_A": "The shortest distance between an atom of the substrate and one of the film.", "interface_dipole_eV": "How far joining raises the film's levels against the substrate's, from where a common vacuum level puts them."}, "search": ["the learned potential PET-MAD, with D3's dispersion, relaxed 32 placings, and has a work of separation of 0.45 J/m² for this one", "NaF ends, before relaxing and in one cell of its face, in NaF, NaF at 2.3 Å", "CdS ends, before relaxing and in one cell of its face, in CdS, CdS at 1.2 Å"], "other_endings": [], "bonding": "shortest distance across 2.40 Å (Cd–F, the film's atom first); contacts within 1.17 times their covalent radii and 0.7 Å of both atoms' shortest: S–Na 4.8 per nm² at 2.85–3.11 Å", "structure": {"cell_A": [[6.429, 0.0, 0.0], [0.0, 12.858, 0.0], [0.0, 0.0, 51.2]], "symbols": "Na F Na F Na F Na F Na F Na F Na F Na F Na F Na F Na F Na F Na F Na F Na F Na F Na F Na F Na F Na F Na F Na F Na F Na F Na F Na F Na F Na F Na F Na F Na F Na F Na F Na F Na F Na F Na F Na F Na F Na F Na F Na F Na F Na F Na F Na F Na F Na F Na F Na F Na F Na F Na F Na F Na F Na F Na F Na F Na F Na F Na F Na F Na F Na F Cd S Cd S Cd S Cd S Cd S Cd S Cd S Cd S Cd S Cd S Cd S Cd S Cd S Cd S Cd S Cd S Cd S Cd S Cd S Cd S Cd S Cd S Cd S Cd S Cd S Cd S Cd S Cd S Cd S Cd S Cd S Cd S Cd S Cd S Cd S Cd S", "substrate_atoms": 128, "positions_from_the_learned_potential_A": [[1.61, 1.6, 6.64], [0.0, 12.86, 6.6], [3.22, 3.22, 8.91], [1.61, 1.61, 8.92], [1.61, 1.61, 11.21], [0.0, 3.21, 11.21], [0.0, 0.0, 13.48], [1.61, 1.61, 13.48], [1.61, 1.61, 15.75], [3.21, 0.0, 15.75], [6.42, 12.86, 18.03], [1.61, 1.61, 18.05], [1.6, 1.61, 20.28], [6.37, 12.86, 20.37], [0.05, 12.83, 22.71], [1.55, 1.61, 22.41], [1.61, 4.82, 6.64], [0.0, 3.21, 6.6], [3.22, 6.43, 8.91], [1.61, 4.83, 8.92], [1.61, 4.82, 11.21], [0.0, 6.43, 11.21], [0.0, 3.21, 13.48], [1.61, 4.82, 13.48], [1.61, 4.82, 15.75], [3.21, 3.21, 15.75], [6.42, 3.22, 18.03], [1.61, 4.81, 18.04], [1.6, 4.81, 20.28], [6.37, 3.22, 20.37], [0.05, 3.24, 22.71], [1.59, 4.78, 22.46], [1.61, 8.03, 6.64], [0.0, 6.43, 6.6], [3.22, 9.65, 8.91], [1.61, 8.04, 8.92], [1.61, 8.04, 11.21], [0.0, 9.64, 11.21], [0.0, 6.43, 13.48], [1.61, 8.04, 13.48], [1.61, 8.04, 15.75], [3.21, 6.43, 15.75], [6.42, 6.43, 18.04], [1.61, 8.04, 18.04], [1.6, 8.04, 20.29], [6.41, 6.42, 20.34], [0.09, 6.46, 22.65], [1.6, 8.04, 22.5], [1.61, 11.25, 6.64], [0.0, 9.64, 6.6], [3.22, 0.0, 8.91], [1.61, 11.25, 8.92], [1.61, 11.25, 11.21], [0.0, 12.86, 11.21], [0.0, 9.64, 13.48], [1.61, 11.25, 13.48], [1.61, 11.25, 15.75], [3.21, 9.64, 15.75], [6.42, 9.64, 18.03], [1.61, 11.26, 18.04], [1.6, 11.27, 20.28], [6.41, 9.66, 20.34], [0.09, 9.61, 22.65], [1.59, 11.29, 22.45], [4.82, 1.6, 6.64], [3.22, 12.86, 6.6], [0.01, 3.22, 8.91], [4.83, 1.61, 8.92], [4.82, 1.61, 11.21], [3.21, 3.21, 11.21], [3.21, 0.0, 13.48], [4.82, 1.61, 13.48], [4.82, 1.61, 15.75], [6.43, 0.0, 15.75], [3.22, 12.86, 18.04], [4.82, 1.61, 18.05], [4.82, 1.61, 20.32], [3.27, 0.0, 20.4], [3.12, 0.01, 22.75], [4.88, 1.61, 23.09], [4.82, 4.82, 6.64], [3.22, 3.21, 6.6], [0.01, 6.43, 8.91], [4.83, 4.83, 8.92], [4.82, 4.82, 11.21], [3.21, 6.43, 11.21], [3.21, 3.21, 13.48], [4.82, 4.82, 13.48], [4.82, 4.82, 15.75], [6.43, 3.21, 15.75], [3.22, 3.22, 18.04], [4.82, 4.82, 18.05], [4.82, 4.84, 20.34], [3.27, 3.21, 20.4], [3.12, 3.21, 22.75], [4.86, 4.93, 23.1], [4.82, 8.03, 6.64], [3.22, 6.43, 6.6], [0.01, 9.65, 8.91], [4.83, 8.04, 8.92], [4.82, 8.04, 11.21], [3.21, 9.64, 11.21], [3.21, 6.43, 13.48], [4.82, 8.04, 13.48], [4.82, 8.04, 15.75], [6.43, 6.43, 15.75], [3.22, 6.43, 18.03], [4.82, 8.04, 18.05], [4.82, 8.04, 20.36], [3.23, 6.42, 20.33], [3.14, 6.46, 22.61], [4.83, 8.04, 22.67], [4.82, 11.25, 6.64], [3.22, 9.64, 6.6], [0.01, 0.0, 8.91], [4.83, 11.25, 8.92], [4.82, 11.25, 11.21], [3.21, 12.86, 11.21], [3.21, 9.64, 13.48], [4.82, 11.25, 13.48], [4.82, 11.25, 15.75], [6.43, 9.64, 15.75], [3.22, 9.64, 18.03], [4.82, 11.25, 18.04], [4.82, 11.24, 20.32], [3.23, 9.66, 20.33], [3.14, 9.62, 22.61], [4.86, 11.14, 23.11], [1.29, 10.18, 43.86], [5.42, 10.18, 44.6], [4.92, 8.04, 43.37], [2.36, 8.04, 43.21], [1.66, 12.32, 40.76], [5.56, 12.32, 40.85], [4.93, 10.18, 39.65], [2.39, 10.18, 39.66], [1.72, 10.18, 37.22], [5.61, 10.19, 37.21], [4.93, 8.04, 36.03], [2.39, 8.04, 36.05], [1.72, 12.32, 33.61], [5.61, 12.33, 33.59], [4.93, 10.18, 32.42], [2.39, 10.18, 32.43], [1.72, 10.18, 29.99], [5.61, 10.19, 29.97], [4.96, 8.04, 28.73], [2.41, 8.03, 28.88], [1.76, 12.3, 26.45], [5.61, 12.34, 26.37], [4.65, 10.26, 25.37], [2.2, 10.16, 25.24], [1.29, 1.61, 43.86], [5.42, 1.61, 44.6], [4.92, 12.32, 43.37], [2.36, 12.32, 43.21], [1.66, 3.75, 40.76], [5.56, 3.75, 40.85], [4.93, 1.61, 39.65], [2.39, 1.61, 39.66], [1.72, 1.6, 37.22], [5.61, 1.61, 37.21], [4.93, 12.32, 36.03], [2.39, 12.33, 36.05], [1.72, 3.75, 33.61], [5.61, 3.76, 33.59], [4.93, 1.61, 32.42], [2.39, 1.61, 32.43], [1.72, 1.6, 29.99], [5.61, 1.61, 29.97], [4.94, 12.33, 28.82], [2.41, 12.32, 28.88], [1.76, 3.77, 26.44], [5.61, 3.74, 26.37], [4.69, 1.61, 25.45], [2.24, 1.6, 25.29], [1.29, 5.89, 43.86], [5.42, 5.89, 44.6], [4.92, 3.75, 43.37], [2.36, 3.75, 43.21], [1.66, 8.04, 40.76], [5.56, 8.04, 40.85], [4.93, 5.89, 39.65], [2.39, 5.9, 39.66], [1.72, 5.89, 37.22], [5.61, 5.9, 37.21], [4.93, 3.75, 36.03], [2.39, 3.75, 36.05], [1.72, 8.03, 33.61], [5.61, 8.04, 33.59], [4.93, 5.89, 32.42], [2.39, 5.9, 32.43], [1.72, 5.89, 29.99], [5.61, 5.9, 29.97], [4.94, 3.76, 28.82], [2.41, 3.75, 28.88], [1.72, 8.03, 26.44], [5.55, 8.04, 26.24], [4.65, 5.82, 25.37], [2.2, 5.91, 25.24]], "relaxed_positions_A": [[1.61, 1.6, 6.64], [0.0, 12.86, 6.6], [3.22, 3.22, 8.91], [1.61, 1.61, 8.92], [1.61, 1.61, 11.21], [0.0, 3.21, 11.21], [0.0, 0.0, 13.48], [1.61, 1.61, 13.48], [1.61, 1.61, 15.75], [3.21, 0.0, 15.75], [6.42, 12.86, 18.05], [1.61, 1.61, 18.04], [1.6, 1.61, 20.28], [6.37, 12.85, 20.35], [0.05, 12.84, 22.73], [1.54, 1.61, 22.4], [1.61, 4.82, 6.64], [0.0, 3.21, 6.6], [3.22, 6.43, 8.91], [1.61, 4.83, 8.92], [1.61, 4.82, 11.21], [0.0, 6.43, 11.21], [0.0, 3.21, 13.48], [1.61, 4.82, 13.48], [1.61, 4.82, 15.75], [3.21, 3.21, 15.75], [6.42, 3.22, 18.05], [1.61, 4.81, 18.03], [1.6, 4.8, 20.29], [6.37, 3.22, 20.35], [0.05, 3.24, 22.72], [1.59, 4.78, 22.44], [1.61, 8.03, 6.64], [0.0, 6.43, 6.6], [3.22, 9.65, 8.91], [1.61, 8.04, 8.92], [1.61, 8.04, 11.21], [0.0, 9.64, 11.21], [0.0, 6.43, 13.48], [1.61, 8.04, 13.48], [1.61, 8.04, 15.75], [3.21, 6.43, 15.75], [6.42, 6.43, 18.04], [1.61, 8.04, 18.03], [1.6, 8.04, 20.29], [6.41, 6.42, 20.33], [0.09, 6.46, 22.66], [1.61, 8.04, 22.48], [1.61, 11.25, 6.64], [0.0, 9.64, 6.6], [3.22, 0.0, 8.91], [1.61, 11.25, 8.92], [1.61, 11.25, 11.21], [0.0, 12.86, 11.21], [0.0, 9.64, 13.48], [1.61, 11.25, 13.48], [1.61, 11.25, 15.75], [3.21, 9.64, 15.75], [6.42, 9.64, 18.04], [1.61, 11.26, 18.03], [1.6, 11.27, 20.29], [6.41, 9.66, 20.33], [0.09, 9.62, 22.67], [1.59, 11.29, 22.44], [4.82, 1.6, 6.64], [3.22, 12.86, 6.6], [0.01, 3.22, 8.91], [4.83, 1.61, 8.92], [4.82, 1.61, 11.21], [3.21, 3.21, 11.21], [3.21, 0.0, 13.48], [4.82, 1.61, 13.48], [4.82, 1.61, 15.75], [6.43, 0.0, 15.75], [3.22, 12.86, 18.05], [4.82, 1.61, 18.05], [4.82, 1.61, 20.35], [3.27, 0.0, 20.38], [3.12, 0.01, 22.76], [4.87, 1.61, 23.07], [4.82, 4.82, 6.64], [3.22, 3.21, 6.6], [0.01, 6.43, 8.91], [4.83, 4.83, 8.92], [4.82, 4.82, 11.21], [3.21, 6.43, 11.21], [3.21, 3.21, 13.48], [4.82, 4.82, 13.48], [4.82, 4.82, 15.75], [6.43, 3.21, 15.75], [3.22, 3.22, 18.05], [4.82, 4.82, 18.04], [4.82, 4.84, 20.36], [3.26, 3.21, 20.38], [3.12, 3.21, 22.76], [4.85, 4.92, 23.06], [4.82, 8.03, 6.64], [3.22, 6.43, 6.6], [0.01, 9.65, 8.91], [4.83, 8.04, 8.92], [4.82, 8.04, 11.21], [3.21, 9.64, 11.21], [3.21, 6.43, 13.48], [4.82, 8.04, 13.48], [4.82, 8.04, 15.75], [6.43, 6.43, 15.75], [3.22, 6.43, 18.04], [4.82, 8.04, 18.04], [4.83, 8.04, 20.37], [3.23, 6.42, 20.32], [3.14, 6.45, 22.61], [4.83, 8.04, 22.66], [4.82, 11.25, 6.64], [3.22, 9.64, 6.6], [0.01, 0.0, 8.91], [4.83, 11.25, 8.92], [4.82, 11.25, 11.21], [3.21, 12.86, 11.21], [3.21, 9.64, 13.48], [4.82, 11.25, 13.48], [4.82, 11.25, 15.75], [6.43, 9.64, 15.75], [3.22, 9.64, 18.04], [4.82, 11.25, 18.04], [4.82, 11.24, 20.35], [3.23, 9.66, 20.32], [3.14, 9.62, 22.61], [4.85, 11.15, 23.07], [1.29, 10.18, 43.88], [5.43, 10.18, 44.62], [4.93, 8.03, 43.39], [2.36, 8.04, 43.24], [1.67, 12.32, 40.79], [5.56, 12.32, 40.87], [4.93, 10.18, 39.67], [2.4, 10.18, 39.69], [1.72, 10.17, 37.25], [5.61, 10.18, 37.23], [4.93, 8.03, 36.05], [2.4, 8.04, 36.07], [1.72, 12.32, 33.63], [5.61, 12.33, 33.61], [4.93, 10.18, 32.44], [2.4, 10.18, 32.45], [1.72, 10.17, 30.01], [5.61, 10.18, 30.0], [4.95, 8.04, 28.77], [2.41, 8.03, 28.89], [1.75, 12.3, 26.47], [5.62, 12.34, 26.38], [4.66, 10.25, 25.4], [2.2, 10.16, 25.25], [1.29, 1.61, 43.88], [5.43, 1.61, 44.62], [4.93, 12.32, 43.39], [2.36, 12.32, 43.24], [1.67, 3.75, 40.79], [5.56, 3.75, 40.87], [4.93, 1.6, 39.67], [2.4, 1.61, 39.69], [1.72, 1.6, 37.25], [5.61, 1.61, 37.23], [4.93, 12.32, 36.05], [2.4, 12.32, 36.07], [1.72, 3.74, 33.63], [5.61, 3.75, 33.61], [4.93, 1.6, 32.44], [2.4, 1.61, 32.45], [1.72, 1.6, 30.01], [5.61, 1.61, 30.0], [4.94, 12.33, 28.84], [2.41, 12.32, 28.9], [1.75, 3.77, 26.46], [5.62, 3.74, 26.37], [4.69, 1.61, 25.46], [2.24, 1.61, 25.28], [1.29, 5.89, 43.88], [5.43, 5.89, 44.62], [4.93, 3.75, 43.39], [2.36, 3.75, 43.24], [1.67, 8.04, 40.79], [5.56, 8.04, 40.87], [4.93, 5.89, 39.67], [2.4, 5.89, 39.69], [1.72, 5.89, 37.25], [5.61, 5.9, 37.23], [4.93, 3.75, 36.05], [2.4, 3.75, 36.07], [1.72, 8.03, 33.63], [5.61, 8.04, 33.61], [4.93, 5.89, 32.44], [2.4, 5.89, 32.45], [1.72, 5.89, 30.01], [5.61, 5.9, 30.0], [4.94, 3.76, 28.84], [2.41, 3.75, 28.9], [1.71, 8.04, 26.46], [5.56, 8.04, 26.27], [4.66, 5.83, 25.4], [2.2, 5.91, 25.25]], "largest_force_eV_per_A": 0.018}, "run_times": ["structure search with the learned potential PET-MAD and D3 (200 atoms): 271 s on 16 vCPUs (AMD EPYC).", "r²SCAN+rVV10 potentials and edges of a bulk crystal in our DFT code, 2 runs (2 to 4 atoms): 4 to 5 s each on 16 vCPUs (AMD EPYC, Intel Xeon).", "HSE06 band edges of a bulk crystal in our DFT code, 2 runs (2 to 4 atoms): 6 to 23 s each on 16 vCPUs (AMD EPYC, Intel Xeon).", "r²SCAN+rVV10 relaxation of a slab in our DFT code, 3 runs (72 to 200 atoms): 99 to 1,013 s each on 16 vCPUs (Intel Xeon).", "r²SCAN+rVV10 single point of a slab in our DFT code, 3 runs (72 to 200 atoms): 71 to 329 s each on 16 vCPUs (Intel Xeon)."]}